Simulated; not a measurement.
{"series": "Pairs of Ti on a site of Hf with a defect on a site of O in monoclinic HfO2, at the charge +1", "what_changes": "the partner", "about": "These values are gathered from the members' own records, and the series may have further members that aren't given here. A pair of members is compared in the methods that have both. The methods disagree on it if two put it in opposite orders, each by more than any stated margin, and it's otherwise too close to tell if one is within that margin. Signs are counted likewise. A percentage is null where the mean size is within the margin. Agreement between methods doesn't show that they're right.", "quantities": [{"quantity": "the relaxation volume with the Fermi level tied to the conduction band's edge, in Å³", "methods_and_checks": ["Plane-wave PAW DFT, from supercells' stresses, with each method on its own lattice. Against measurements, and as a share of their mean size, HSE06 missed the volumes of 12 dopants in Si, Ge, GaAs and diamond by 20% on average, the pressure shifts of 16 levels in Si, Ge, GaAs and InP by 19%, and the traceless dipoles of 6 defects in Si and diamond by 26%, with every clear sign right. Most of those levels' shifts are largely the band's own. No other host was checked, and so no oxide or nitride."], "members": [{"member": "F on a site of O", "HSE06": -4.9, "DD-r²SCAN": -4.5, "r²SCAN": -4.4}, {"member": "a vacancy of O", "HSE06": -3.1, "DD-r²SCAN": -2.3, "r²SCAN": -3.3}], "agreement": {"margin": 0.7, "all methods": {"on_each_member's_sign": {"agree": 2, "disagree": 0}, "on_each_pair's_order": {"agree": 1, "disagree": 0}}, "DD-r²SCAN against HSE06": {"on_each_member's_sign": {"agree": 2, "disagree": 0}, "on_each_pair's_order": {"agree": 1, "disagree": 0}, "mean_difference": 0.6, "mean_absolute_difference_as_percent_of_the_mean_size": 15.0, "mean_absolute_difference_in_changes_between_members_as_percent_of_their_mean_size": 22.2}, "r²SCAN against HSE06": {"on_each_member's_sign": {"agree": 2, "disagree": 0}, "on_each_pair's_order": {"agree": 1, "disagree": 0}, "mean_difference": 0.15, "mean_absolute_difference_as_percent_of_the_mean_size": 8.7, "mean_absolute_difference_in_changes_between_members_as_percent_of_their_mean_size": 38.9}}}]}